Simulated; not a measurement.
{"formula": "Y2CuIn3", "space_group": "P3m1", "property": "orbital make-up of the electronic states", "method": {"name": "r²SCAN, with Löwdin's projections of the states", "program": "our DFT code", "known_error": "In our tests on 61 crystals, our DFT code and VASP agreed within 0.05 eV on a centre and 1 point on a share nine times in ten, but another choice of orbitals often changes a share by 10 to 60% of itself, and typically moves a centre by 0.1 eV, or by 0.3 for an early metal's d and 0.7 for a metal's p."}, "notes": ["Our DFT code projects the states on free atoms' orbitals, made orthogonal by Löwdin's method, and our own script averages over energy, so counts and shares are approximate.", "A shell's centre is the mean energy of the middle 80% of its filled states, over all its element's atoms, and its marks are the means around their 10% and 90% points. Its count includes its share of the bonds, so a formally empty shell has one too.", "Energies are from the Fermi level, and states are counted down to −12 eV, or −17 for Y 4d, In 5s and In 5p. A shell may have gaps between its marks, so its centre is a mean and needn't be a level. Weight in a distant band can pull a mark far out, and the centre too.", "Densities of states are of both spins, and are converged to about 5%, except beside narrow peaks and in dips. Those at the Fermi level are averaged over about 0.1 eV, so beside a steep edge they take in its tail.", "The rest of the states lies in shells that aren't named, such as most elements' outer s, or in no orbital, as between the atoms. Most metals' empty p shells aren't projected on, so their neighbours' counts and shares take in part of that weight.", "The d shell of Y is wide enough to take in part of the neighbours' states, so its weight in the filled states and at the Fermi level can be too high.", "These states are calculated without spin–orbit coupling, which would split In 5p."], "caution": "The crystal's structure or ground state is in some doubt; see the notes after the results.", "structure": {"cell": {"a": 4.688, "c": 7.492}, "sites": [["Y", "1a", 0, 0, 0], ["Y", "1a", 0, 0, 0.4598], ["Cu", "1b", "1/3", "2/3", 0.1737], ["In", "1b", "1/3", "2/3", 0.7893], ["In", "1c", "2/3", "1/3", 0.2425], ["In", "1c", "2/3", "1/3", 0.6704]], "relaxed_in": "r²SCAN", "starting_structure": "a guess, made by putting other elements into another crystal's structure, and relaxing or resizing it with learned potentials"}, "values": {"filled_shells": {"Y 4d": {"electrons_per_atom": 2.1, "centre_eV": -2.2, "lower_mark_eV": -5.9, "upper_mark_eV": -0.6}, "Cu 3d": {"electrons_per_atom": 9.7, "centre_eV": -3.02, "lower_mark_eV": -3.4, "upper_mark_eV": -2.4}, "In 5s": {"electrons_per_atom": 1.1, "centre_eV": -6.23, "lower_mark_eV": -8.4, "upper_mark_eV": -2.8}, "In 5p": {"electrons_per_atom": 2.4, "centre_eV": -2.62, "lower_mark_eV": -6.3, "upper_mark_eV": -0.9}}, "states_at_the_fermi_level_per_eV_per_atom": 0.15, "mean_states_per_eV_per_atom_in_ranges_from_the_fermi_level": {"−1.5 to 0 eV": 0.53, "−0.3 to 0 eV": 0.13, "0 to 0.3 eV": 0.22, "0 to 1.5 eV": 0.47}, "shares_at_the_fermi_level_percent": {"Y 4d": 61, "In 5p": 26, "Cu 3d": 4, "In 5s": 2, "the rest": 7}, "states_at_the_fermi_level_per_eV_per_atom_of_its_element": {"Y 4d": 0.27, "Cu 3d": 0.04, "In 5s": 0.007, "In 5p": 0.077}}, "ground_state": {"method": "r²SCAN", "program": "our DFT code", "energy_above_hull_meV_per_atom": 7, "magnetic_order": "none"}, "notes_on_the_results": {"notes": ["Within 1.5 eV of the Fermi level the density of states, per eV and atom and averaged over about 0.1 eV, is highest (0.84) at −0.90 eV. Within 1.5 eV of the Fermi level it is lowest (0.13) at −0.15 eV.", "The remaining notes are on the crystal's structure and ground state.", "Learned potentials relaxed some other structures of this formula and put them higher, and DFT didn't calculate them, so one may still be lower."]}, "run_times": {"this_property": ["Our DFT code, r²SCAN single point with density of states (6 atoms, 405 k-points, 2,304-point k-mesh for the density of states): 13 s on 16 vCPUs (AMD EPYC)."]}}